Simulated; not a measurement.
{"material": "Fm-3m Ir₂P(111) on Fm-3m Be₂C(111)", "family": "metals on semiconductors and insulators", "design": {"substrate": "Be2C", "film": "Ir2P", "fit": 1}, "method": "One abrupt interface between two stoichiometric slabs in vacuum, at 0 K, with the film strained to the substrate. Indices are on the axes of each space group's standard setting. Each crystal was relaxed beforehand in r²SCAN+rVV10 in VASP. The learned potential PET-MAD ranked its faces and endings, and with D3 chose the arrangement, and but for magnetic metals and some other magnets set the film's thinning and inner displacements and each slab's far face, which DFT holds as they are. r²SCAN+rVV10 in our DFT code (PAW, 480 eV, dipole correction) relaxed up to 6 Å on each side of the interface, and the same atoms of each slab alone, for up to three pairs of endings. The values are those of the pair with the highest work of separation less the cost of its two cuts, which is the potential's less what the bare slabs gain in DFT. Band edges are those of the unstrained bulk crystals in HSE06, plus any spin–orbit shift from r²SCAN in VASP, lined up by the atoms' potentials in each slab's middle, and followed to the interface along any field there.", "check_against_measurements": {"summary": "The barriers were compared with published measurements on 249 pairs, whatever face was measured and with a pair's two barriers related by its measured gap, and were 0.45 eV off for electrons and 0.53 for holes (root mean square), with the largest misses on wide gaps. Their differences between two substrates under one metal beat predicting none, though for electrons only narrowly without the gaps of over 5 eV, but those between two metals on one substrate didn't: they were 0.44 eV off against 0.38, though 70% of those measured at 0.2 eV or more had the right sign. The works were compared with those of 62 pairs, mostly from liquid drops on ceramics or glass and then raised by 28% (the median by which the solid metals' calculated surface energies exceed their liquids' measured surface tensions), and were 0.76 J/m² too high on average, most of all on nitrides, SiC and diamond, and their differences were worse than predicting none (1.04 against 0.54 J/m²). The dipole is unchecked. Where two metals' barriers were calculated to differ by 0.65 eV or more, the measured difference was typically a third of that, so a ranking of metals is the calculation's, and may not hold in real contacts. The 25 electron barriers that were calculated at 0.6 eV or less, with 1.5 eV or more for holes, were 0.5 eV too low on average. About a fifth of the library was added after this comparison: most of its magnets, ordered alloys and semimetals, every crystal of over 24 atoms, and those with Pr, Nd or a noble gas. Eleven electron barriers with those metals, seven of them Cr's, were then 0.77 eV off, or 0.43 without Cr on BN, which was 2.2 eV too low. Three more were stopped unfinished.", "properties": {"electron barrier": {"bar": "missed, with an error in a change of substrate of 0.63 eV, against a bar of 0.40 and 1.31 for predicting no change", "least_change_taken_as_resolved": "0.65 eV"}, "hole barrier": {"bar": "missed, with an error in a change of substrate of 0.80 eV, against a bar of 0.40 and 1.71 for predicting no change", "least_change_taken_as_resolved": "0.8 eV"}}, "failed": {"a barrier's change between two metals on one substrate": "an error of 0.44 eV, against a bar of 0.40 and 0.38 for predicting no change", "work of separation": "an error in a change of 1.04 J/m², against a bar of 0.45 and 0.54 for predicting no change"}}, "known_limit": "Against measurements of liquid metals on crystals with a gap, this method's works of separation did worse than predicting no change. They are those of ideal, clean faces, and can be many times the measured ones, above all on diamond, SiC and nitrides. Our DFT code often warns that a k-mesh, which is shifted off Γ, lacks the crystal's symmetry. For 107 bulk crystals with that warning, the HSE06 gaps were within 0.1 eV of VASP's. Its effect on the slabs is untested.", "warnings": ["Nothing tests how far the two crystals would react in time, or whether this interface could be grown. Other faces, endings or oxygen contents can give very different values."], "caution": "Some of these results are doubtful; see the notes after them.", "substrate": {"formula": "Be2C", "space_group": "Fm-3m", "lattice_lengths_A": [4.325, 4.325, 4.325], "face": "(111)", "cells_in_the_ending": 1, "outer_planes_before_relaxing": "Be, C at 0.6 Å, Be at 1.2 Å, Be at 2.5 Å", "on_the_relaxed_bare_face": "each element's outermost atom lies at a depth of 0.0 Å for Be and 0.5 Å for C", "hse06_gap_eV": 1.91, "r2scan_rvv10_gap_without_spin_orbit_coupling_eV": 1.5, "spin_orbit_coupling_included": false, "bare_ionisation_energy_eV": 3.89, "bare_electron_affinity_eV": 1.99}, "film": {"formula": "Ir2P", "space_group": "Fm-3m", "lattice_lengths_A": [5.531, 5.531, 5.531], "face": "(111)", "cells_in_the_ending": 1, "outer_planes_before_relaxing": "Ir, P at 0.8 Å, Ir at 1.6 Å", "on_the_relaxed_bare_face": "each element's outermost atom lies at a depth of 0.0 Å for Ir and 0.6 Å for P", "note": "The lattice lengths are the unstrained crystal's, and the bare levels the strained film's.", "bare_work_function_eV": 5.19}, "fit": "4 cells of Ir₂P(111) on 7 of Be₂C(111), with [01-1] along [2-31], in 56.7 Å² and 216 atoms; the film is strained by +3.5% and +3.5% in the plane and −4.1% along its normal", "values": {"electron_barrier_eV": 1.51, "hole_barrier_eV": 0.39, "work_of_separation_J_per_m2": 1.81, "shortest_distance_across_A": 2.23, "interface_dipole_eV": 1.69}, "standard_errors": {"electron_barrier_eV": 0.2, "hole_barrier_eV": 0.2, "interface_dipole_eV": 0.2}, "definitions": {"electron_barrier_eV": "The substrate's conduction edge less the Fermi level.", "hole_barrier_eV": "The Fermi level less the substrate's valence edge.", "work_of_separation_J_per_m2": "The energy to part the interface into two relaxed slabs, with the film still strained.", "shortest_distance_across_A": "The shortest distance between an atom of the substrate and one of the film.", "interface_dipole_eV": "How far joining raises the film's levels against the substrate's, from where a common vacuum level puts them.", "standard_errors": "Rough allowances for tied endings, a field in a slab, charge in r²SCAN's bands or a semimetal's gap on the k-mesh. They aren't statistical, and leave out the method's own error."}, "search": ["the learned potential PET-MAD, with D3's dispersion, relaxed 32 placings, and has a work of separation of 2.33 J/m² for this one", "Be₂C ends, before relaxing and in one cell of its face, in Be, C at 0.6 Å, Be at 1.2 Å, Be at 2.5 Å", "Ir₂P ends, before relaxing and in one cell of its face, in Ir, P at 0.8 Å, Ir at 1.6 Å"], "other_endings": [], "bonding": "shortest distance across 2.23 Å (Ir–Be, the film's atom first); contacts within 1.17 times their covalent radii and 0.7 Å of both atoms' shortest: Ir–Be 12.3 per nm² at 2.23–2.40 Å, Ir–C 5.3 per nm² at 2.35–2.36 Å", "structure": {"cell_A": [[-1.529, 7.946, 0.0], [-6.117, -5.297, 0.0], [0.0, 0.0, 44.8]], "symbols": "Be C Be Be C Be Be C Be Be C Be Be C Be Be C Be Be C Be Be C Be Be C Be Be C Be Be C Be Be C Be Be C Be Be C Be Be C Be Be C Be Be C Be Be C Be Be C Be Be C Be Be C Be Be C Be Be C Be Be C Be Be C Be Be C Be Be C Be Be C Be Be C Be Be C Be Be C Be Be C Be Be C Be Be C Be Be C Be Be C Be Be C Be Be C Be Be C Be Be C Be Be C Be Be C Be Be C Be Be C Be Be C Be Be C Be Be C Be Be C Be Be C Be Be C Be Be C Be Be C Be Be C Be Be C Be Be C Be Be C Be Ir P Ir Ir P Ir Ir P Ir Ir P Ir Ir P Ir Ir P Ir Ir P Ir Ir P Ir Ir P Ir Ir P Ir Ir P Ir Ir P Ir Ir P Ir Ir P Ir Ir P Ir Ir P Ir", "substrate_atoms": 168, "positions_from_the_learned_potential_A": [[-3.06, -1.76, 6.98], [-4.59, -0.88, 7.45], [-3.06, 5.3, 8.07], [-4.59, -0.88, 9.33], [-4.59, -2.65, 9.96], [-3.06, -1.77, 10.57], [-4.59, -2.65, 11.81], [-3.06, -1.77, 12.44], [-4.59, -0.88, 13.06], [-3.06, -1.77, 14.31], [-4.59, -0.88, 14.93], [-4.59, -2.65, 15.56], [-4.59, -0.88, 16.81], [-4.59, -2.65, 17.43], [-3.06, -1.77, 18.06], [-4.59, -2.65, 19.3], [-3.06, -1.77, 19.93], [-4.59, -0.88, 20.55], [-3.06, -1.77, 21.81], [-4.59, -0.9, 22.38], [-4.59, -2.64, 23.06], [-4.6, -0.88, 24.28], [-4.59, -2.63, 25.02], [-3.02, -1.67, 25.54], [-4.59, 0.88, 6.98], [-6.12, 1.77, 7.45], [-3.06, 0.0, 8.07], [-6.12, 1.77, 9.33], [-6.12, 0.0, 9.96], [-4.59, 0.88, 10.57], [-6.12, 0.0, 11.81], [-4.59, 0.88, 12.44], [-6.12, 1.77, 13.06], [-4.59, 0.88, 14.31], [-6.12, 1.77, 14.93], [-6.12, 0.0, 15.56], [-6.12, 1.77, 16.81], [-6.12, 0.0, 17.43], [-4.59, 0.88, 18.06], [-6.12, 0.0, 19.3], [-4.59, 0.88, 19.93], [-6.12, 1.77, 20.55], [-4.58, 0.89, 21.79], [-6.1, 1.78, 22.38], [-6.12, -0.0, 22.99], [-6.12, 1.75, 24.28], [-6.12, -0.0, 24.75], [-4.6, 0.77, 25.49], [-1.53, 0.88, 6.98], [-3.06, 1.77, 7.45], [-6.12, -5.3, 8.07], [-3.06, 1.77, 9.33], [-3.06, 0.0, 9.96], [-1.53, 0.88, 10.57], [-3.06, 0.0, 11.81], [-1.53, 0.88, 12.44], [-3.06, 1.77, 13.06], [-1.53, 0.88, 14.31], [-3.06, 1.77, 14.93], [-3.06, 0.0, 15.56], [-3.06, 1.77, 16.81], [-3.06, 0.0, 17.43], [-1.53, 0.88, 18.06], [-3.06, 0.0, 19.3], [-1.53, 0.88, 19.93], [-3.06, 1.77, 20.55], [-1.53, 0.88, 21.81], [-3.07, 1.77, 22.4], [-3.06, -0.01, 23.03], [-3.02, 1.72, 24.33], [-3.06, -0.0, 24.82], [-1.53, 0.88, 25.58], [-3.06, 3.53, 6.98], [-4.59, 4.42, 7.45], [-1.53, 2.65, 8.07], [-4.59, 4.42, 9.33], [-4.59, 2.65, 9.96], [-3.06, 3.53, 10.57], [-4.59, 2.65, 11.81], [-3.06, 3.53, 12.44], [-4.59, 4.41, 13.06], [-3.06, 3.53, 14.31], [-4.59, 4.41, 14.93], [-4.59, 2.65, 15.56], [-4.59, 4.41, 16.81], [-4.59, 2.65, 17.43], [-3.06, 3.53, 18.06], [-4.59, 2.65, 19.3], [-3.06, 3.53, 19.93], [-4.59, 4.41, 20.55], [-3.06, 3.53, 21.81], [-4.59, 4.41, 22.48], [-4.59, 2.65, 23.06], [-4.59, 4.41, 24.45], [-4.6, 2.63, 25.02], [-3.0, 3.44, 25.55], [-6.12, 3.53, 6.98], [-6.12, -3.53, 7.45], [-4.59, 2.65, 8.07], [-6.12, -3.53, 9.33], [-6.12, -5.3, 9.96], [-6.12, 3.53, 10.57], [-0.0, 0.0, 11.81], [-6.12, 3.53, 12.44], [-6.12, -3.53, 13.06], [-6.12, 3.53, 14.31], [-6.12, -3.53, 14.93], [-0.0, 0.0, 15.56], [-6.12, -3.53, 16.81], [-0.0, 0.0, 17.43], [-6.12, 3.53, 18.06], [-0.0, 0.0, 19.3], [-6.12, 3.53, 19.93], [-6.12, -3.53, 20.55], [-6.11, 3.53, 21.81], [-6.11, -3.52, 22.4], [-7.64, 2.65, 23.03], [-6.17, -3.55, 24.33], [-1.53, 7.94, 24.82], [-6.23, 3.52, 25.54], [-6.12, -1.76, 6.98], [-1.53, 4.42, 7.45], [-4.59, -2.65, 8.07], [-1.53, 4.42, 9.33], [-1.53, 2.65, 9.96], [-6.12, -1.77, 10.57], [-1.53, 2.65, 11.81], [-6.12, -1.77, 12.44], [-1.53, 4.41, 13.06], [-6.12, -1.77, 14.31], [-1.53, 4.41, 14.93], [-1.53, 2.65, 15.56], [-1.53, 4.41, 16.81], [-1.53, 2.65, 17.43], [-6.12, -1.77, 18.06], [-1.53, 2.65, 19.3], [-6.12, -1.77, 19.93], [-1.53, 4.41, 20.55], [-6.11, -1.77, 21.79], [-1.55, 4.42, 22.38], [-1.54, 2.66, 23.03], [-1.52, 4.42, 24.28], [-1.53, 2.65, 24.82], [-6.21, -1.71, 25.49], [-1.53, 6.18, 6.98], [-1.53, -0.88, 7.45], [-6.12, 0.0, 8.07], [-1.53, -0.88, 9.33], [-3.06, 5.3, 9.96], [-1.53, 6.18, 10.57], [-3.06, 5.3, 11.81], [-1.53, 6.18, 12.44], [-1.53, -0.88, 13.06], [-1.53, 6.18, 14.31], [-1.53, -0.88, 14.93], [-3.06, 5.3, 15.56], [-1.53, -0.88, 16.81], [-3.06, 5.3, 17.43], [-1.53, 6.18, 18.06], [-3.06, 5.3, 19.3], [-1.53, 6.18, 19.93], [-1.53, -0.88, 20.55], [-1.54, 6.18, 21.79], [-1.53, -0.9, 22.4], [-3.05, 5.29, 23.06], [-1.51, -0.83, 24.32], [-3.04, 5.29, 25.02], [-1.43, 6.23, 25.49], [-1.53, 7.07, 37.82], [-3.06, 2.65, 37.27], [-5.35, 2.21, 36.42], [-3.06, 2.65, 34.9], [-5.36, 2.21, 34.14], [-1.54, 7.06, 33.4], [-5.36, 2.23, 31.83], [-1.52, 7.07, 31.09], [-3.08, 2.61, 30.3], [-1.37, 7.02, 28.79], [-6.12, -0.0, 27.99], [-5.21, 2.22, 27.25], [-3.82, 0.44, 37.82], [-5.36, -3.97, 37.27], [-1.53, 0.89, 36.42], [-5.36, -3.97, 34.9], [-1.54, 0.88, 34.14], [-3.83, 0.44, 33.4], [-1.53, 0.88, 31.82], [-3.83, 0.43, 31.09], [-5.38, -3.93, 30.3], [-3.94, 0.32, 28.79], [-2.4, -1.34, 27.97], [-1.54, 0.88, 27.8], [-0.77, 3.09, 37.82], [-2.3, -1.32, 37.27], [-4.59, -1.76, 36.42], [-2.3, -1.32, 34.9], [-4.6, -1.76, 34.14], [-0.77, 3.09, 33.4], [-4.56, -1.78, 31.83], [-0.78, 3.1, 31.09], [-2.25, -1.32, 30.3], [-0.82, 3.25, 28.79], [-5.3, -4.05, 27.97], [-4.66, -1.9, 27.25], [-4.59, 4.42, 37.82], [-6.12, 0.0, 37.27], [-2.3, 4.86, 36.42], [-6.12, 0.0, 34.9], [-2.3, 4.86, 34.14], [-4.59, 4.42, 33.4], [-2.32, 4.84, 31.83], [-4.59, 4.42, 31.1], [-6.12, -0.0, 30.42], [-4.59, 4.41, 28.83], [-3.02, 2.74, 27.97], [-2.37, 4.98, 27.25]], "relaxed_positions_A": [[-3.06, -1.76, 6.98], [-4.59, -0.88, 7.45], [-3.06, 5.3, 8.07], [-4.59, -0.88, 9.33], [-4.59, -2.65, 9.96], [-3.06, -1.77, 10.57], [-4.59, -2.65, 11.81], [-3.06, -1.77, 12.44], [-4.59, -0.88, 13.06], [-3.06, -1.77, 14.31], [-4.59, -0.88, 14.93], [-4.59, -2.65, 15.56], [-4.59, -0.88, 16.81], [-4.59, -2.65, 17.43], [-3.06, -1.77, 18.06], [-4.59, -2.65, 19.3], [-3.06, -1.77, 19.93], [-4.59, -0.88, 20.55], [-3.06, -1.76, 21.81], [-4.59, -0.9, 22.4], [-4.6, -2.64, 23.04], [-4.6, -0.88, 24.29], [-4.59, -2.62, 25.05], [-3.04, -1.66, 25.54], [-4.59, 0.88, 6.98], [-6.12, 1.77, 7.45], [-3.06, 0.0, 8.07], [-6.12, 1.77, 9.33], [-6.12, 0.0, 9.96], [-4.59, 0.88, 10.57], [-6.12, 0.0, 11.81], [-4.59, 0.88, 12.44], [-6.12, 1.77, 13.06], [-4.59, 0.88, 14.31], [-6.12, 1.77, 14.93], [-6.12, 0.0, 15.56], [-6.12, 1.77, 16.81], [-6.12, 0.0, 17.43], [-4.59, 0.88, 18.06], [-6.12, 0.0, 19.3], [-4.59, 0.88, 19.93], [-6.12, 1.77, 20.55], [-4.58, 0.88, 21.8], [-6.1, 1.78, 22.4], [-6.12, 0.0, 23.01], [-6.11, 1.75, 24.29], [-6.12, 0.0, 24.81], [-4.59, 0.79, 25.49], [-1.53, 0.88, 6.98], [-3.06, 1.77, 7.45], [-6.12, -5.3, 8.07], [-3.06, 1.77, 9.33], [-3.06, 0.0, 9.96], [-1.53, 0.88, 10.57], [-3.06, 0.0, 11.81], [-1.53, 0.88, 12.44], [-3.06, 1.77, 13.06], [-1.53, 0.88, 14.31], [-3.06, 1.77, 14.93], [-3.06, 0.0, 15.56], [-3.06, 1.77, 16.81], [-3.06, 0.0, 17.43], [-1.53, 0.88, 18.06], [-3.06, 0.0, 19.3], [-1.53, 0.88, 19.93], [-3.06, 1.77, 20.55], [-1.53, 0.88, 21.81], [-3.07, 1.77, 22.42], [-3.06, -0.0, 23.05], [-3.01, 1.72, 24.35], [-3.06, -0.0, 24.85], [-1.53, 0.89, 25.64], [-3.06, 3.53, 6.98], [-4.59, 4.42, 7.45], [-1.53, 2.65, 8.07], [-4.59, 4.42, 9.33], [-4.59, 2.65, 9.96], [-3.06, 3.53, 10.57], [-4.59, 2.65, 11.81], [-3.06, 3.53, 12.44], [-4.59, 4.41, 13.06], [-3.06, 3.53, 14.31], [-4.59, 4.41, 14.93], [-4.59, 2.65, 15.56], [-4.59, 4.41, 16.81], [-4.59, 2.65, 17.43], [-3.06, 3.53, 18.06], [-4.59, 2.65, 19.3], [-3.06, 3.53, 19.93], [-4.59, 4.41, 20.55], [-3.05, 3.53, 21.81], [-4.59, 4.42, 22.49], [-4.59, 2.64, 23.05], [-4.59, 4.41, 24.45], [-4.61, 2.63, 25.04], [-3.01, 3.47, 25.53], [-6.12, 3.53, 6.98], [-6.12, -3.53, 7.45], [-4.59, 2.65, 8.07], [-6.12, -3.53, 9.33], [-6.12, -5.3, 9.96], [-6.12, 3.53, 10.57], [0.0, 0.0, 11.81], [-6.12, 3.53, 12.44], [-6.12, -3.53, 13.06], [-6.12, 3.53, 14.31], [-6.12, -3.53, 14.93], [0.0, 0.0, 15.56], [-6.12, -3.53, 16.81], [0.0, 0.0, 17.43], [-6.12, 3.53, 18.06], [0.0, 0.0, 19.3], [-6.12, 3.53, 19.93], [-6.12, -3.53, 20.55], [-6.12, 3.53, 21.81], [-6.11, -3.52, 22.42], [-7.64, 2.66, 23.05], [-6.17, -3.54, 24.35], [-1.52, 7.95, 24.86], [-6.21, 3.52, 25.54], [-6.12, -1.76, 6.98], [-1.53, 4.42, 7.45], [-4.59, -2.65, 8.07], [-1.53, 4.42, 9.33], [-1.53, 2.65, 9.96], [-6.12, -1.77, 10.57], [-1.53, 2.65, 11.81], [-6.12, -1.77, 12.44], [-1.53, 4.41, 13.06], [-6.12, -1.77, 14.31], [-1.53, 4.41, 14.93], [-1.53, 2.65, 15.56], [-1.53, 4.41, 16.81], [-1.53, 2.65, 17.43], [-6.12, -1.77, 18.06], [-1.53, 2.65, 19.3], [-6.12, -1.77, 19.93], [-1.53, 4.41, 20.55], [-6.12, -1.77, 21.8], [-1.54, 4.42, 22.4], [-1.54, 2.66, 23.05], [-1.51, 4.42, 24.29], [-1.53, 2.66, 24.86], [-6.19, -1.7, 25.5], [-1.53, 6.18, 6.98], [-1.53, -0.88, 7.45], [-6.12, 0.0, 8.07], [-1.53, -0.88, 9.33], [-3.06, 5.3, 9.96], [-1.53, 6.18, 10.57], [-3.06, 5.3, 11.81], [-1.53, 6.18, 12.44], [-1.53, -0.88, 13.06], [-1.53, 6.18, 14.31], [-1.53, -0.88, 14.93], [-3.06, 5.3, 15.56], [-1.53, -0.88, 16.81], [-3.06, 5.3, 17.43], [-1.53, 6.18, 18.06], [-3.06, 5.3, 19.3], [-1.53, 6.18, 19.93], [-1.53, -0.88, 20.55], [-1.53, 6.18, 21.79], [-1.52, -0.89, 22.42], [-3.05, 5.3, 23.04], [-1.51, -0.83, 24.35], [-3.03, 5.29, 25.05], [-1.44, 6.23, 25.5], [-1.52, 7.05, 37.9], [-3.05, 2.64, 37.34], [-5.35, 2.2, 36.49], [-3.05, 2.64, 34.98], [-5.35, 2.19, 34.21], [-1.53, 7.05, 33.47], [-5.36, 2.22, 31.9], [-1.51, 7.04, 31.15], [-3.07, 2.57, 30.36], [-1.34, 7.0, 28.84], [-6.1, -0.02, 28.07], [-5.2, 2.22, 27.29], [-3.82, 0.43, 37.9], [-5.35, -3.99, 37.34], [-1.52, 0.87, 36.49], [-5.35, -3.99, 34.98], [-1.53, 0.87, 34.21], [-3.82, 0.43, 33.47], [-1.52, 0.87, 31.89], [-3.83, 0.41, 31.16], [-5.39, -3.94, 30.35], [-3.94, 0.3, 28.85], [-2.37, -1.35, 28.03], [-1.52, 0.86, 27.86], [-0.76, 3.08, 37.9], [-2.29, -1.34, 37.34], [-4.58, -1.78, 36.49], [-2.29, -1.34, 34.98], [-4.59, -1.78, 34.21], [-0.76, 3.08, 33.47], [-4.55, -1.79, 31.9], [-0.77, 3.08, 31.15], [-2.23, -1.33, 30.34], [-0.82, 3.25, 28.84], [-5.31, -4.06, 28.03], [-4.64, -1.93, 27.3], [-4.58, 4.4, 37.9], [-6.11, -0.01, 37.34], [-2.29, 4.84, 36.49], [-6.11, -0.01, 34.98], [-2.29, 4.84, 34.21], [-4.58, 4.4, 33.47], [-2.32, 4.82, 31.9], [-4.59, 4.4, 31.16], [-6.12, -0.02, 30.5], [-4.58, 4.39, 28.88], [-3.02, 2.68, 28.05], [-2.4, 4.94, 27.29]], "largest_force_eV_per_A": 0.046}, "notes_on_the_results": {"warnings": ["The Fermi level has reached r²SCAN's own valence band, whose carriers hold it back, so the barriers are less sure. The edges are read just behind the relaxed atoms."]}, "run_times": ["structure search with the learned potential PET-MAD and D3 (216 atoms): 464 s on 16 vCPUs (AMD EPYC).", "r²SCAN+rVV10 potentials and edges of a bulk crystal in our DFT code (3 atoms): 4 s on 16 vCPUs (AMD EPYC).", "HSE06 band edges of a bulk crystal in our DFT code (3 atoms): 5 s on 16 vCPUs (AMD EPYC).", "r²SCAN+rVV10 relaxation of a slab in our DFT code, 3 runs (48 to 216 atoms): 93 to 344 s each on 16 vCPUs (Intel Xeon).", "r²SCAN+rVV10 single point of a slab in our DFT code (216 atoms): 325 s on 60 vCPUs (Intel Xeon).", "r²SCAN+rVV10 single point of a slab in our DFT code, 2 runs (48 to 168 atoms): 111 to 175 s each on 16 vCPUs (Intel Xeon)."]}